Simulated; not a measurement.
{"material": "Fm-3m ZrB₁₂(100) on Pbca ZnAs(100)", "family": "metals on semiconductors and insulators", "design": {"substrate": "ZnAs", "film": "ZrB12", "fit": 1}, "method": "One abrupt interface between two stoichiometric slabs in vacuum, at 0 K, with the film strained to the substrate. Indices are on the axes of each space group's standard setting. Each crystal was relaxed beforehand in r²SCAN+rVV10 in VASP. The learned potential PET-MAD ranked its faces and endings, and with D3 chose the arrangement, and but for magnetic metals and some other magnets set the film's thinning and inner displacements and each slab's far face, which DFT holds as they are. r²SCAN+rVV10 in our DFT code (PAW, 480 eV, dipole correction) relaxed up to 6 Å on each side of the interface, and the same atoms of each slab alone, for up to three pairs of endings. The values are those of the pair with the highest work of separation less the cost of its two cuts, which is the potential's less what the bare slabs gain in DFT. Band edges are those of the unstrained bulk crystals in HSE06, plus any spin–orbit shift, lined up by the atoms' potentials in each slab's middle, and followed to the interface along any field there. The spin–orbit shifts of ZnAs are from r²SCAN in VASP.", "check_against_measurements": {"summary": "The barriers were compared with published measurements on 249 pairs, whatever face was measured and with a pair's two barriers related by its measured gap, and were 0.45 eV off for electrons and 0.53 for holes (root mean square), with the largest misses on wide gaps. Their differences between two substrates under one metal beat predicting none, though for electrons only narrowly without the gaps of over 5 eV, but those between two metals on one substrate didn't: they were 0.44 eV off against 0.38, though 70% of those measured at 0.2 eV or more had the right sign. The works were compared with those of 62 pairs, mostly from liquid drops on ceramics or glass and then raised by 28% (the median by which the solid metals' calculated surface energies exceed their liquids' measured surface tensions), and were 0.76 J/m² too high on average, most of all on nitrides, SiC and diamond, and their differences were worse than predicting none (1.04 against 0.54 J/m²). The dipole is unchecked. Where two metals' barriers were calculated to differ by 0.65 eV or more, the measured difference was typically a third of that, so a ranking of metals is the calculation's, and may not hold in real contacts. The 25 electron barriers that were calculated at 0.6 eV or less, with 1.5 eV or more for holes, were 0.5 eV too low on average. About a fifth of the library was added after this comparison: most of its magnets, ordered alloys and semimetals, every crystal of over 24 atoms, and those with Pr, Nd or a noble gas. Eleven electron barriers with those metals, seven of them Cr's, were then 0.77 eV off, or 0.43 without Cr on BN, which was 2.2 eV too low. Three more were stopped unfinished.", "properties": {"electron barrier": {"bar": "missed, with an error in a change of substrate of 0.63 eV, against a bar of 0.40 and 1.31 for predicting no change", "least_change_taken_as_resolved": "0.65 eV"}, "hole barrier": {"bar": "missed, with an error in a change of substrate of 0.80 eV, against a bar of 0.40 and 1.71 for predicting no change", "least_change_taken_as_resolved": "0.8 eV"}}, "failed": {"a barrier's change between two metals on one substrate": "an error of 0.44 eV, against a bar of 0.40 and 0.38 for predicting no change", "work of separation": "an error in a change of 1.04 J/m², against a bar of 0.45 and 0.54 for predicting no change"}}, "known_limit": "Against measurements of liquid metals on crystals with a gap, this method's works of separation did worse than predicting no change. They are those of ideal, clean faces, and can be many times the measured ones, above all on diamond, SiC and nitrides.", "warnings": ["Nothing tests how far the two crystals would react in time, or whether this interface could be grown. Other faces, endings or oxygen contents can give very different values."], "caution": "Some of these results are doubtful; see the notes after them.", "substrate": {"formula": "ZnAs", "space_group": "Pbca", "lattice_lengths_A": [5.661, 7.215, 7.531], "face": "(100)", "cells_in_the_ending": 1, "outer_planes_before_relaxing": "As₂, Zn₂ at 0.6 Å, Zn₂ at 1.0 Å, As₂ at 1.6 Å", "on_the_relaxed_bare_face": "each element's outermost atom lies at a depth of 0.0 Å for As and 1.1 Å for Zn", "hse06_gap_eV": 0.91, "r2scan_rvv10_gap_without_spin_orbit_coupling_eV": 0.78, "spin_orbit_coupling_included": true, "bare_ionisation_energy_eV": 5.19, "bare_electron_affinity_eV": 4.28}, "film": {"formula": "ZrB12", "space_group": "Fm-3m", "lattice_lengths_A": [7.388, 7.388, 7.388], "face": "(100)", "cells_in_the_ending": 1, "outer_planes_before_relaxing": "B₄, B₄ at 1.2 Å, ZrB₄ at 2.4 Å", "on_the_relaxed_bare_face": "each element's outermost atom lies at a depth of 0.0 Å for B and 2.5 Å for Zr", "note": "The lattice lengths are the unstrained crystal's, and the bare levels the strained film's.", "bare_work_function_eV": 4.86}, "fit": "2 cells of ZrB₁₂(100) on 1 of ZnAs(100), with [010] along [010], in 54.3 Å² and 142 atoms; the film is strained by +1.9% and −2.4% in the plane and +0.2% along its normal", "values": {"electron_barrier_eV": 0.74, "hole_barrier_eV": 0.17, "work_of_separation_J_per_m2": 1.46, "shortest_distance_across_A": 1.99, "interface_dipole_eV": -0.15}, "standard_errors": {}, "definitions": {"electron_barrier_eV": "The substrate's conduction edge less the Fermi level.", "hole_barrier_eV": "The Fermi level less the substrate's valence edge.", "work_of_separation_J_per_m2": "The energy to part the interface into two relaxed slabs, with the film still strained.", "shortest_distance_across_A": "The shortest distance between an atom of the substrate and one of the film.", "interface_dipole_eV": "How far joining raises the film's levels against the substrate's, from where a common vacuum level puts them."}, "search": ["the learned potential PET-MAD, with D3's dispersion, relaxed 32 placings of 2 pairs of endings, and has a work of separation of 1.45 J/m² for this one", "ZnAs ends, before relaxing and in one cell of its face, in As₂, Zn₂ at 0.6 Å, Zn₂ at 1.0 Å, As₂ at 1.6 Å", "ZrB₁₂ ends, before relaxing and in one cell of its face, in B₄, B₄ at 1.2 Å, ZrB₄ at 2.4 Å"], "other_endings": ["in the same DFT with ZrB₁₂ ending in ZrB₄, B₄ at 1.3 Å, B₄ at 2.4 Å, which ranks 0.11 J/m² behind: electron barrier 0.66 eV, hole barrier 0.25 eV, dipole −1.01 eV and work of separation 1.31 J/m², with a bare work function of 3.93 eV for ZrB₁₂ and B–As nearest across (its joined cell's furthest atom, of Zn, moved 0.57 Å)"], "bonding": "shortest distance across 1.99 Å (B–As, the film's atom first); contacts within 1.17 times their covalent radii and 0.7 Å of both atoms' shortest: B–As 7.4 per nm² at 1.99–2.31 Å, B–Zn 12.9 per nm² at 2.12–2.27 Å", "structure": {"cell_A": [[7.215, 0.0, 0.0], [0.0, 7.531, 0.0], [0.0, 0.0, 46.08]], "symbols": "As As Zn Zn Zn Zn As As As As Zn Zn Zn Zn As As As As Zn Zn Zn Zn As As As As Zn Zn Zn Zn As As As As Zn Zn Zn Zn As As As As Zn Zn Zn Zn As As As As Zn Zn Zn Zn As As As As Zn Zn Zn Zn As As Zr B B B B B B B B B B B B Zr B B B B B B B B B B B B Zr B B B B B B B B B B B B Zr B B B B B B B B B B B B Zr B B B B B B B B B B B B Zr B B B B B B B B B B B B", "substrate_atoms": 64, "positions_from_the_learned_potential_A": [[4.18, 4.56, 6.68], [6.65, 0.8, 6.69], [0.92, 2.31, 7.79], [2.69, 6.08, 7.78], [6.12, 4.93, 8.09], [4.72, 1.16, 8.1], [3.15, 3.08, 8.36], [0.46, 6.85, 8.36], [4.13, 6.82, 9.74], [6.7, 3.06, 9.74], [0.83, 0.99, 10.37], [2.78, 4.75, 10.37], [6.38, 6.52, 10.7], [4.44, 2.76, 10.7], [3.08, 0.78, 11.34], [0.54, 4.55, 11.33], [4.14, 4.53, 12.57], [6.68, 0.76, 12.57], [0.84, 2.76, 13.13], [2.77, 6.53, 13.13], [6.38, 4.77, 13.57], [4.44, 1.0, 13.57], [3.07, 3.0, 14.13], [0.53, 6.77, 14.13], [4.14, 6.77, 15.4], [6.68, 3.0, 15.4], [0.84, 1.0, 15.96], [2.77, 4.77, 15.96], [6.38, 6.53, 16.4], [4.44, 2.76, 16.4], [3.07, 0.76, 16.96], [0.53, 4.53, 16.96], [4.14, 4.53, 18.23], [6.68, 0.76, 18.23], [0.84, 2.76, 18.79], [2.77, 6.53, 18.79], [6.38, 4.77, 19.23], [4.44, 1.0, 19.23], [3.07, 3.0, 19.79], [0.53, 6.77, 19.79], [4.14, 6.77, 21.07], [6.68, 3.0, 21.07], [0.84, 1.0, 21.62], [2.77, 4.77, 21.62], [6.38, 6.53, 22.06], [4.44, 2.76, 22.06], [3.07, 0.76, 22.62], [0.53, 4.53, 22.62], [4.04, 4.6, 23.88], [6.69, 0.81, 23.82], [0.89, 2.77, 24.44], [2.74, 6.62, 24.56], [6.26, 4.95, 24.69], [4.51, 1.1, 24.81], [3.15, 3.01, 25.48], [0.47, 6.76, 25.51], [3.95, 7.02, 26.84], [6.79, 3.21, 26.47], [7.1, 0.81, 27.3], [3.2, 4.49, 27.47], [5.5, 5.91, 28.46], [4.92, 2.25, 27.54], [2.37, 0.97, 28.16], [0.86, 4.98, 27.47], [0.44, 7.24, 38.96], [5.51, 1.1, 39.11], [6.77, 2.13, 39.4], [2.59, 1.08, 39.14], [1.32, 2.11, 39.4], [0.43, 2.17, 37.91], [0.43, 4.85, 38.23], [2.82, 7.21, 38.14], [5.28, 7.2, 38.15], [0.44, 0.95, 36.76], [0.44, 5.94, 36.9], [1.69, 7.21, 36.84], [6.4, 7.21, 36.85], [0.44, 3.42, 35.63], [1.7, 0.91, 35.57], [6.45, 5.91, 35.6], [6.38, 0.9, 35.57], [1.64, 5.91, 35.59], [0.44, 5.9, 34.32], [0.43, 0.93, 34.32], [6.43, 7.18, 34.33], [1.66, 7.18, 34.33], [0.42, 4.72, 33.11], [0.43, 2.12, 33.14], [5.26, 7.18, 33.11], [2.82, 7.18, 33.08], [0.42, 7.21, 32.12], [5.25, 0.94, 31.86], [6.48, 2.11, 31.85], [2.86, 0.96, 31.86], [1.6, 2.1, 31.85], [0.45, 2.45, 30.39], [0.4, 4.4, 30.42], [2.63, 7.13, 30.79], [5.47, 7.21, 30.68], [0.47, 1.08, 29.41], [0.42, 5.69, 29.26], [1.36, 7.12, 29.66], [6.83, 7.21, 29.55], [4.05, 3.47, 38.96], [1.9, 4.86, 39.11], [3.16, 5.89, 39.4], [6.19, 4.84, 39.14], [4.92, 5.87, 39.4], [4.04, 5.94, 37.91], [4.04, 1.09, 38.23], [6.43, 3.44, 38.14], [1.67, 3.43, 38.15], [4.04, 4.71, 36.76], [4.04, 2.18, 36.9], [5.29, 3.44, 36.84], [2.79, 3.44, 36.85], [4.05, 7.19, 35.63], [5.31, 4.68, 35.57], [2.84, 2.15, 35.6], [2.78, 4.67, 35.57], [5.25, 2.14, 35.59], [4.05, 2.13, 34.32], [4.04, 4.69, 34.32], [2.82, 3.41, 34.33], [5.26, 3.41, 34.33], [4.05, 0.94, 33.13], [4.05, 5.9, 33.16], [1.63, 3.41, 33.1], [6.45, 3.41, 33.11], [4.04, 3.45, 32.11], [1.61, 4.72, 31.86], [2.9, 5.83, 31.89], [6.43, 4.68, 31.83], [5.23, 5.88, 31.85], [4.05, 6.2, 30.46], [4.03, 0.62, 30.47], [6.21, 3.36, 30.64], [1.82, 3.43, 30.72], [4.03, 4.8, 29.48], [3.83, 1.89, 29.33], [4.85, 3.3, 29.59], [3.13, 3.46, 29.68]], "relaxed_positions_A": [[4.18, 4.56, 6.68], [6.65, 0.8, 6.69], [0.92, 2.31, 7.79], [2.69, 6.08, 7.78], [6.12, 4.93, 8.09], [4.72, 1.16, 8.1], [3.15, 3.08, 8.36], [0.46, 6.85, 8.36], [4.13, 6.82, 9.74], [6.7, 3.06, 9.74], [0.83, 0.99, 10.37], [2.78, 4.75, 10.37], [6.38, 6.52, 10.7], [4.44, 2.76, 10.7], [3.08, 0.78, 11.34], [0.54, 4.55, 11.33], [4.14, 4.53, 12.57], [6.68, 0.76, 12.57], [0.84, 2.76, 13.13], [2.77, 6.53, 13.13], [6.38, 4.77, 13.57], [4.44, 1.0, 13.57], [3.07, 3.0, 14.13], [0.53, 6.77, 14.13], [4.14, 6.77, 15.4], [6.68, 3.0, 15.4], [0.84, 1.0, 15.96], [2.77, 4.77, 15.96], [6.38, 6.53, 16.4], [4.44, 2.76, 16.4], [3.07, 0.76, 16.96], [0.53, 4.53, 16.96], [4.14, 4.53, 18.23], [6.68, 0.76, 18.23], [0.84, 2.76, 18.79], [2.77, 6.53, 18.79], [6.38, 4.77, 19.23], [4.44, 1.0, 19.23], [3.07, 3.0, 19.79], [0.53, 6.77, 19.79], [4.14, 6.77, 21.07], [6.68, 3.0, 21.07], [0.84, 1.0, 21.62], [2.77, 4.77, 21.62], [6.38, 6.53, 22.06], [4.44, 2.76, 22.06], [3.07, 0.76, 22.62], [0.53, 4.53, 22.62], [4.08, 4.61, 23.88], [6.73, 0.84, 23.81], [0.9, 2.81, 24.49], [2.79, 6.63, 24.61], [6.31, 4.89, 24.76], [4.53, 1.12, 24.75], [3.19, 3.02, 25.49], [0.46, 6.78, 25.46], [4.08, 7.12, 26.86], [6.86, 3.21, 26.58], [7.1, 0.74, 27.31], [3.38, 4.59, 27.39], [5.53, 5.67, 28.49], [4.95, 2.16, 27.61], [2.29, 0.9, 28.21], [0.99, 4.99, 27.54], [0.37, 7.17, 39.02], [5.44, 1.03, 39.17], [6.7, 2.06, 39.46], [2.52, 1.01, 39.2], [1.25, 2.05, 39.46], [0.37, 2.11, 37.97], [0.36, 4.79, 38.29], [2.75, 7.15, 38.2], [5.21, 7.14, 38.21], [0.37, 0.88, 36.82], [0.37, 5.88, 36.96], [1.62, 7.14, 36.9], [6.33, 7.14, 36.91], [0.37, 3.36, 35.69], [1.64, 0.85, 35.63], [6.38, 5.85, 35.66], [6.31, 0.84, 35.63], [1.57, 5.85, 35.65], [0.37, 5.84, 34.38], [0.37, 0.86, 34.38], [6.36, 7.11, 34.39], [1.59, 7.12, 34.4], [0.35, 4.67, 33.17], [0.36, 2.05, 33.2], [5.16, 7.11, 33.21], [2.79, 7.12, 33.19], [0.37, 7.14, 32.19], [5.22, 0.85, 31.93], [6.39, 2.05, 31.92], [2.75, 0.89, 31.94], [1.53, 2.06, 31.92], [0.36, 2.4, 30.46], [0.32, 4.33, 30.5], [2.55, 7.07, 30.85], [5.41, 7.15, 30.72], [0.37, 1.04, 29.47], [0.39, 5.6, 29.33], [1.3, 7.08, 29.7], [6.77, 7.13, 29.57], [3.98, 3.41, 39.02], [1.83, 4.8, 39.17], [3.09, 5.83, 39.46], [6.13, 4.78, 39.2], [4.86, 5.81, 39.46], [3.97, 5.88, 37.97], [3.97, 1.02, 38.29], [6.36, 3.38, 38.2], [1.6, 3.37, 38.21], [3.98, 4.65, 36.82], [3.98, 2.11, 36.96], [5.23, 3.38, 36.9], [2.73, 3.38, 36.91], [3.98, 7.13, 35.69], [5.24, 4.61, 35.63], [2.77, 2.08, 35.66], [2.71, 4.61, 35.63], [5.18, 2.08, 35.65], [3.98, 2.07, 34.38], [3.97, 4.63, 34.38], [2.76, 3.35, 34.39], [5.2, 3.35, 34.4], [3.98, 0.9, 33.17], [3.99, 5.81, 33.2], [1.53, 3.35, 33.22], [6.4, 3.35, 33.21], [3.98, 3.33, 32.18], [1.56, 4.64, 31.94], [2.8, 5.78, 31.97], [6.33, 4.61, 31.9], [5.18, 5.84, 31.91], [3.98, 6.14, 30.52], [3.98, 0.56, 30.55], [6.12, 3.32, 30.7], [1.74, 3.38, 30.77], [3.91, 4.77, 29.5], [3.75, 1.83, 29.41], [4.75, 3.24, 29.59], [3.05, 3.39, 29.73]], "largest_force_eV_per_A": 0.032}, "notes_on_the_results": {"warnings": ["The joined cell has rearranged, moving an atom of Zn in ZnAs by 1.4 Å, and another search could end elsewhere.", "The comparison with measurements had no search of the whole zone, and took every spin–orbit shift from r²SCAN, so it doesn't test how the edges of ZnAs are found here."]}, "run_times": ["structure search with the learned potential PET-MAD and D3 (142 atoms): 305 s on 16 vCPUs (Intel Xeon).", "r²SCAN+rVV10 potentials and edges of a bulk crystal in our DFT code (16 atoms): 7 s on 16 vCPUs (AMD EPYC).", "HSE06 band edges of a bulk crystal in our DFT code (16 atoms): 13 s on 16 vCPUs (AMD EPYC).", "r²SCAN+rVV10 relaxation of a slab in our DFT code, 5 runs (64 to 142 atoms): 31 to 557 s each on 16 vCPUs (AMD EPYC, Intel Xeon).", "r²SCAN+rVV10 single point of a slab in our DFT code, 5 runs (64 to 142 atoms): 36 to 481 s each on 16 vCPUs (Intel Xeon).", "HSE06 band edges of ZnAs, at listed points and over the zone, in our DFT code (16 atoms): 15 s on 16 vCPUs (AMD EPYC)."]}